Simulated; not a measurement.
{"property": "local vibrational modes of a defect", "host": "monoclinic ZrO₂", "formula": "ZrO2", "defect": "N on a site of O paired with Sr on a site of Zr", "symbol": "N_O–Sr_Zr", "charge": "-1", "space_group_of_the_host": "P2_1/c", "series": ["Local modes of N on a site of O paired with another defect, in monoclinic ZrO₂", "Local modes of N_O–Sr_Zr in monoclinic ZrO₂, by charge", "Local modes of N_O–Sr_Zr(-1) across hosts"], "method": "Every value is calculated by DFT, and not measured, in the plane-wave PAW program VASP 6.6.1, and is in the meta-GGA r²SCAN unless it's under another method's name. The cell has 72 sites, on the lattice of r²SCAN in our DFT code, with one mean-value k-point, a cutoff of 500 eV and the PAW files N_GW_new, O_GW_new, Sr_sv_GW and Zr_sv_GW. Its charge has a uniform background, and its forces no correction for that. Each run began with a rough one in PBEsol, from neutral atoms, whose mismatch in charge can set off a BRMIX warning there. The form and spin that it starts from were the lowest at this charge in HSE06, in a search of many sites, shapes and spins in our DFT code, on an earlier build, in which this charge is stable for some Fermi levels. That leaves out states whose carrier spreads into the host's bands. Such a search misses a lower form in about 4% of cases. r²SCAN relaxed that start, and moved the light atom (N#1) by ±0.02 Å along three axes. The other force constants began as the perfect supercell's in r²SCAN, with guessed springs for new bonds. Those that a local mode needs were then calculated, by further moves along it, until at least 95% of it lay along calculated moves. That analysis is by our own code. To compare methods, the screened hybrid HSE06 and the GGAs PBEsol and RPBE were each set to relax the defect in that cell, and to move it there along the highest of those modes, up to three (only the highest of a degenerate set), allowing for a small change in their shape. All keep that one lattice. Each method's own would change its values. There is no dispersion term, spin–orbit coupling, temperature or zero-point expansion of the lattice.", "lab_check": "For modes of heavier atoms, r²SCAN passed a check against 45 measured lines in semiconductors, with none in an oxide. It found no mode for one. Its harmonic values of the rest were 2.0% off on average and 9% at worst, and its changes between defects in one host were 8% off, with the right sign in 269 of the 270 that were over 3%. HSE06 was about 2% off, and PBEsol and RPBE 3 to 4% too low. Over both H and heavier atoms, 45 isotope shifts were 4.6% off. Most of the measured lines were read in abstracts, reviews and tables, and no mode in a gap of the host's bands was among them.", "known_error": "In 95 defects in oxides, nitrides and other crystals with wide gaps, a cell of about twice this size changed local modes by 0.5% on average and 2.6% at most, but for one that relaxed otherwise. A 2×2×2 k-mesh changed those of about 120 defects by 0.2% on average and 3% at most. Harder PAW files at 950 eV changed 115 defects' modes by 0.5% on average and 7% at most. Moving every atom changed three defects' by at most 0.2%. A mode near a band's edge can count as local in one cell and not in another, and one can be missed if it's weakly localised, above all in a gap, or if it lies mostly on a displaced neighbour. Under 1,000 cm⁻¹ HSE06's values, which come from its forces, are now and then rough. ", "definitions": "A local mode here lies outside the perfect crystal's phonon bands (over 1% above their top, or in a gap and 2.5% clear of them), and has at least 30% of its kinetic energy on the light atoms and their neighbours. The defect's other atoms may have modes of their own, which are given apart, and only where they were calculated and lie over 2% above the bands. The point group is that of the atoms within about 3 Å of the defect, to 0.05 Å. Modes that it makes degenerate are given as one, at their mean, since the cell's shape and its k-points can split them, and can lower the point group too. Wavenumbers are harmonic unless they're called anharmonic, and are for each element's commonest isotope. Whether a mode shows in infrared absorption or Raman scattering isn't calculated. A light atom's force constants and own wavenumbers are with every other atom held, along its three principal axes, and aren't lines of a spectrum. Its quartiles are those of the wavenumbers among which its kinetic energy along that axis is shared once all atoms move. Inside the host's bands these are rough, since they rest mostly on the perfect crystal's force constants, and are no sharp lines. A small v is a vacancy.", "notes": ["In the search this charge was stable over less than 0.15 eV of Fermi levels in HSE06, so it may not occur in equilibrium."], "structure_in_r²SCAN": {"shape": "One N lies between the sites, with 1 O at 1.52 Å, 3 Zr at 2.08 to 2.49 Å and 1 Sr at 2.68 Å. One Sr lies 0.45 Å from a 7-fold site of Zr, with 6 O at 2.29 to 2.68 Å and 1 N at 2.68 Å. A 3-fold site of O is empty, 1.12 Å from the N and 1.65 Å from the Sr. Those two atoms are 2.68 Å apart.", "point_group": "C1", "atoms_Å": {"N#1": "0.000 0.000 0.000", "O#2": "1.229 0.341 0.828", "Zr#3": "0.089 1.758 -1.110", "Zr#4": "-0.348 -0.725 1.972", "Zr#5": "2.178 -1.111 -0.483", "Sr#6": "-2.482 -0.837 -0.560"}, "largest_force_left_eV/Å": 0.009}, "electrons_in_r²SCAN": {"net_spin_μB": 0, "least_gap_within_one_spin_at_the_k_point_eV": 3.73, "energies_of_other_net_spins_above_it_unrelaxed_eV": {"2 μB": 3.36}}, "top_of_the_host's_phonon_bands_in_r²SCAN": "806 cm⁻¹, from the force constants of a perfect cell of 144 sites. Those lack the long-range field of the longest longitudinal optical waves, which may lie higher, or in a gap. Without that field a gap among the optical bands can also close, and a mode in it then isn't listed.", "local_modes": [{"r²SCAN_wavenumber_cm⁻¹": 842, "degeneracy": 1, "lies": "4% above the host's phonon bands, but so near them that the longest longitudinal optical waves, which the cell lacks, may reach it", "motion": "It mainly stretches O#2–N#1.", "shares_of_its_kinetic_energy": {"N#1": 0.57, "O#2": 0.32}, "moves_for_a_longest_of_1": {"N#1": "-0.49 0.28 -0.82", "O#2": "0.54 0.23 0.38"}, "changes_of_bonds_with_those_moves": {"N#1–O#2": 1.48, "N#1–Zr#3": -0.7, "N#1–Zr#4": 0.81, "N#1–Zr#5": 0.4, "N#1–Sr#6": -0.55}, "isotopes_in_r²SCAN": [{"change": "¹⁵N in place of ¹⁴N at N#1", "wavenumber_cm⁻¹": 827, "shift_cm⁻¹": -15.7}, {"change": "¹⁸O in place of ¹⁶O at O#2", "wavenumber_cm⁻¹": 829, "shift_cm⁻¹": -13.0}], "by_method_cm⁻¹": {"r²SCAN": 842, "HSE06": 904, "PBEsol": 860, "RPBE": 824}, "methods'_range_as_%_of_their_mean": 9.3}], "light_atoms_in_r²SCAN": [{"atom": "N#1", "neighbours_Å": {"O#2": 1.521, "Zr#3": 2.082, "Zr#4": 2.13, "Zr#5": 2.492, "Sr#6": 2.678}, "principal_axes": [{"axis": "0.12 -0.57 0.81", "force_constant_eV/Å²": 28.0, "own_wavenumber_cm⁻¹": 738, "quartiles_cm⁻¹": [690, 760, 840]}, {"axis": "0.84 0.49 0.22", "force_constant_eV/Å²": 16.3, "own_wavenumber_cm⁻¹": 562, "quartiles_cm⁻¹": [210, 490, 760]}, {"axis": "-0.52 0.66 0.54", "force_constant_eV/Å²": 5.75, "own_wavenumber_cm⁻¹": 334, "quartiles_cm⁻¹": [200, 300, 390]}]}], "bonds_by_method_Å": {"N#1–O#2": {"r²SCAN": 1.521, "HSE06": 1.49, "PBEsol": 1.499, "RPBE": 1.526}}, "host_crystal": {"primitive_cell_Å": ["5.1534 0.0000 -0.0098", "0.0000 5.2249 0.0000", "-0.8617 0.0000 5.2606"], "supercell_matrices": {"72 sites": [[-1, 1, 1], [-1, -1, 1], [1, 0, 2]]}}, "run_times": ["r²SCAN relaxation, force constants and local modes, in VASP, in the small cell (72 atoms): 2,448 s on 16 vCPUs (Intel Xeon).", "HSE06 relaxation and displacements, in VASP, in the small cell (72 atoms): 3,335 s on 32 vCPUs (Intel Xeon).", "PBEsol relaxation and displacements, in VASP, in the small cell (72 atoms): 519 s on 16 vCPUs (Intel Xeon).", "RPBE relaxation and displacements, in VASP, in the small cell (72 atoms): 560 s on 16 vCPUs (Intel Xeon).", "r²SCAN single point at another spin, in VASP, in the small cell (72 atoms): 239 s on 16 vCPUs (AMD EPYC)."]}